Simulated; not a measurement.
{"material": "Pnma Ir₃Si₄(100) on P-4m2 AlInAs₂(001) [zincblende (100)]", "family": "metals on semiconductors and insulators", "design": {"substrate": "AlInAs2", "film": "Ir3Si4", "fit": 1}, "method": "One abrupt interface between two stoichiometric slabs in vacuum, at 0 K, with the film strained to the substrate. Indices are on the axes of each space group's standard setting. Each crystal was relaxed beforehand in r²SCAN+rVV10 in VASP. The learned potential PET-MAD ranked its faces and endings, and with D3 chose the arrangement, and but for magnetic metals and some other magnets set the film's thinning and inner displacements and each slab's far face, which DFT holds as they are. r²SCAN+rVV10 in our DFT code (PAW, 480 eV, dipole correction) relaxed up to 6 Å on each side of the interface, and the same atoms of each slab alone, for up to three pairs of endings. The values are those of the pair with the highest work of separation less the cost of its two cuts, which is the potential's less what the bare slabs gain in DFT. Band edges are those of the unstrained bulk crystals in HSE06, plus any spin–orbit shift from r²SCAN in VASP, lined up by the atoms' potentials in each slab's middle, and followed to the interface along any field there.", "check_against_measurements": {"summary": "The barriers were compared with published measurements on 249 pairs, whatever face was measured and with a pair's two barriers related by its measured gap, and were 0.45 eV off for electrons and 0.53 for holes (root mean square), with the largest misses on wide gaps. Their differences between two substrates under one metal beat predicting none, though for electrons only narrowly without the gaps of over 5 eV, but those between two metals on one substrate didn't: they were 0.44 eV off against 0.38, though 70% of those measured at 0.2 eV or more had the right sign. The works were compared with those of 62 pairs, mostly from liquid drops on ceramics or glass and then raised by 28% (the median by which the solid metals' calculated surface energies exceed their liquids' measured surface tensions), and were 0.76 J/m² too high on average, most of all on nitrides, SiC and diamond, and their differences were worse than predicting none (1.04 against 0.54 J/m²). The dipole is unchecked. Where two metals' barriers were calculated to differ by 0.65 eV or more, the measured difference was typically a third of that, so a ranking of metals is the calculation's, and may not hold in real contacts. The 25 electron barriers that were calculated at 0.6 eV or less, with 1.5 eV or more for holes, were 0.5 eV too low on average. About a fifth of the library was added after this comparison: most of its magnets, ordered alloys and semimetals, every crystal of over 24 atoms, and those with Pr, Nd or a noble gas. Eleven electron barriers with those metals, seven of them Cr's, were then 0.77 eV off, or 0.43 without Cr on BN, which was 2.2 eV too low. Three more were stopped unfinished.", "properties": {"electron barrier": {"bar": "missed, with an error in a change of substrate of 0.63 eV, against a bar of 0.40 and 1.31 for predicting no change", "least_change_taken_as_resolved": "0.65 eV"}, "hole barrier": {"bar": "missed, with an error in a change of substrate of 0.80 eV, against a bar of 0.40 and 1.71 for predicting no change", "least_change_taken_as_resolved": "0.8 eV"}}, "failed": {"a barrier's change between two metals on one substrate": "an error of 0.44 eV, against a bar of 0.40 and 0.38 for predicting no change", "work of separation": "an error in a change of 1.04 J/m², against a bar of 0.45 and 0.54 for predicting no change"}}, "warnings": ["Under this face, AlInAs₂'s ordered cell has planes with unlike shares of In and Al, where a random alloy's are alike. So its bare levels and the values belong to this ordering and ending, and needn't be the alloy's.", "AlInAs₂ is a small ordered cell, which stands for a crystal whose mixed atoms are usually disordered. Its gap and band edges may differ from a random one's by a few tenths of an eV.", "Only those faces of Ir₃Si₄ that have small cells were tried, so it may have one of lower energy.", "Nothing tests how far the two crystals would react in time, or whether this interface could be grown. Other faces, endings or oxygen contents can give very different values."], "caution": "Some of these results are doubtful; see the notes after them.", "substrate": {"formula": "AlInAs2", "space_group": "P-4m2", "lattice_lengths_A": [4.14, 4.14, 5.898], "face": "(001)", "cells_in_the_ending": 2, "outer_planes_before_relaxing": "In, As₂ at 1.6 Å, Al₂ at 2.9 Å", "on_the_relaxed_bare_face": "each element's outermost atom lies at a depth of 0.0 Å for In, 0.3 Å for As and 1.7 Å for Al", "hse06_gap_eV": 1.4, "r2scan_rvv10_gap_without_spin_orbit_coupling_eV": 1.22, "spin_orbit_coupling_included": true, "bare_ionisation_energy_eV": 4.9, "bare_electron_affinity_eV": 3.5}, "film": {"formula": "Ir3Si4", "space_group": "Pnma", "lattice_lengths_A": [18.859, 3.691, 5.79], "face": "(100)", "cells_in_the_ending": 1, "outer_planes_before_relaxing": "Si, Ir at 0.3 Å, Ir at 1.5 Å, Si at 1.9 Å", "on_the_relaxed_bare_face": "each element's outermost atom lies at a depth of 0.0 Å for Si and 0.6 Å for Ir", "note": "The lattice lengths are the unstrained crystal's, and the bare levels the strained film's.", "bare_work_function_eV": 4.7}, "fit": "5 cells of Ir₃Si₄(100) on 6 of AlInAs₂(001), with [001] along [110], in 102.8 Å² and 236 atoms; the film is strained by +1.1% and −4.8% in the plane and +1.3% along its normal", "values": {"electron_barrier_eV": 0.68, "hole_barrier_eV": 0.72, "work_of_separation_J_per_m2": 1.7, "shortest_distance_across_A": 2.4, "interface_dipole_eV": 0.51}, "standard_errors": {}, "definitions": {"electron_barrier_eV": "The substrate's conduction edge less the Fermi level.", "hole_barrier_eV": "The Fermi level less the substrate's valence edge.", "work_of_separation_J_per_m2": "The energy to part the interface into two relaxed slabs, with the film still strained.", "shortest_distance_across_A": "The shortest distance between an atom of the substrate and one of the film.", "interface_dipole_eV": "How far joining raises the film's levels against the substrate's, from where a common vacuum level puts them."}, "search": ["the learned potential PET-MAD, with D3's dispersion, relaxed 48 placings of 3 pairs of endings, and has a work of separation of 1.79 J/m² for this one", "AlInAs₂(001) is made neutral by a partly filled outer plane, and ends, before relaxing and in 2 cells of its face, in In, As₂ at 1.6 Å, Al₂ at 2.9 Å", "Ir₃Si₄ ends, before relaxing and in one cell of its face, in Si, Ir at 0.3 Å, Ir at 1.5 Å, Si at 1.9 Å", "AlInAs₂'s indices are on its ordered cell's axes, and its (001) is the (100) face of its parent zincblende"], "other_endings": ["in the same DFT with Ir₃Si₄ ending in Si, Si at 1.0 Å, Ir₂ at 1.6 Å, Si at 2.6 Å, which ranks 0.12 J/m² behind: electron barrier 0.64 eV, hole barrier 0.76 eV, dipole +0.74 eV and work of separation 1.59 J/m², with a bare work function of 4.89 eV for Ir₃Si₄ and Si–As nearest across (its joined cell's furthest atom, of In, moved 1.35 Å; less sure, for a rearranged joined cell and a rearranged bare slab)", "in the same DFT with Ir₃Si₄ ending in Si, Ir₂ at 1.0 Å, Si at 1.6 Å, Si at 2.6 Å, which ranks 0.37 J/m² behind: electron barrier 0.66 eV, hole barrier 0.73 eV, dipole +0.60 eV and work of separation 1.54 J/m², with a bare work function of 4.77 eV for Ir₃Si₄ and Si–As nearest across (its joined cell's furthest atom, of In, moved 1.08 Å; less sure, for a rearranged bare slab)"], "bonding": "shortest distance across 2.40 Å (Si–As, the film's atom first); contacts within 1.17 times their covalent radii and 0.7 Å of both atoms' shortest: Si–As 2.9 per nm² at 2.40–2.52 Å, Ir–As 2.9 per nm² at 2.59–2.77 Å, Ir–In 7.8 per nm² at 2.71–3.23 Å, Si–In 1.0 per nm² at 2.74 Å", "structure": {"cell_A": [[4.14, 4.14, 0.0], [-12.419, 12.419, 0.0], [0.0, 0.0, 56.0]], "symbols": "In As As Al Al As As In In As As Al Al As As In In As As Al Al As As In In As As Al Al As As In In As As Al Al As As In In As As Al Al As As In In As As Al Al As As In In As As Al Al As As In In As As Al Al As As In In As As Al Al As As In In As As Al Al As As In In As As Al Al As As In Si Si Ir Ir Si Si Ir Ir Si Si Si Ir Ir Si Si Si Ir Ir Si Si Ir Ir Si Si Si Ir Ir Si Si Si Ir Ir Si Si Ir Ir Si Si Si Ir Ir Si Si Si Ir Ir Si Si Ir Ir Si Si Si Ir Ir Si Si Si Ir Ir Si Si Ir Ir Si Si Si Ir Ir Si Si Si Ir Ir Si Si Ir Ir Si Si Si Ir Ir Si Si Si Ir Ir Si Si Ir Ir Si Si Si Ir Ir Si Si Si Ir Ir Si Si Ir Ir Si Si Si Ir Ir Si Si Si Ir Ir Si Si Ir Ir Si Si Si Ir Ir Si Si Si Ir Ir Si Si Ir Ir Si Si Si Ir Ir Si", "substrate_atoms": 96, "positions_from_the_learned_potential_A": [[-0.0, 0.01, 7.4], [0.0, 5.82, 7.6], [-0.0, 2.47, 7.6], [-10.35, 14.49, 9.03], [2.07, 6.21, 9.03], [2.09, 4.14, 10.4], [-2.09, 4.14, 10.4], [0.0, 0.0, 12.0], [-0.0, 4.14, 12.0], [0.0, 6.21, 13.6], [-0.0, 2.07, 13.6], [2.07, 2.07, 14.95], [-2.07, 2.07, 14.95], [2.07, 4.14, 16.3], [-2.07, 4.14, 16.3], [0.0, 0.0, 17.9], [-0.0, 4.14, 17.9], [0.0, 6.21, 19.5], [-0.0, 2.07, 19.5], [2.07, 2.07, 20.85], [-2.07, 2.07, 20.85], [2.07, 4.14, 22.2], [-2.07, 4.14, 22.2], [0.0, 0.0, 23.8], [-0.0, 4.14, 23.8], [0.05, 6.17, 25.43], [0.03, 2.07, 25.43], [-10.33, 14.38, 26.79], [-2.01, 2.07, 26.81], [2.4, 4.0, 28.14], [-2.24, 4.16, 28.14], [0.05, 3.71, 29.31], [-4.14, 4.15, 7.4], [-4.14, 9.96, 7.6], [-4.14, 6.61, 7.6], [-2.07, 6.21, 9.03], [-2.07, 10.35, 9.03], [-2.05, 8.28, 10.4], [-6.23, 8.28, 10.4], [-4.14, 4.14, 12.0], [-4.14, 8.28, 12.0], [-4.14, 10.35, 13.6], [-4.14, 6.21, 13.6], [-2.07, 6.21, 14.95], [-6.21, 6.21, 14.95], [-2.07, 8.28, 16.3], [-6.21, 8.28, 16.3], [-4.14, 4.14, 17.9], [-4.14, 8.28, 17.9], [-4.14, 10.35, 19.5], [-4.14, 6.21, 19.5], [-2.07, 6.21, 20.85], [-6.21, 6.21, 20.85], [-2.07, 8.28, 22.2], [-6.21, 8.28, 22.2], [-4.14, 4.14, 23.8], [-4.14, 8.28, 23.8], [-4.11, 10.34, 25.4], [-4.17, 6.25, 25.44], [-2.06, 6.17, 26.73], [-6.24, 6.33, 26.85], [-2.02, 8.27, 28.03], [-6.62, 8.49, 28.16], [-4.29, 8.54, 29.29], [-8.28, 8.29, 7.4], [-8.28, 14.1, 7.6], [-8.28, 10.75, 7.6], [-6.21, 10.35, 9.03], [-6.21, 14.49, 9.03], [-6.19, 12.42, 10.4], [-10.37, 12.42, 10.4], [-8.28, 8.28, 12.0], [-8.28, 12.42, 12.0], [-8.28, 14.49, 13.6], [-8.28, 10.35, 13.6], [-6.21, 10.35, 14.95], [-10.35, 10.35, 14.95], [-6.21, 12.42, 16.3], [-10.35, 12.42, 16.3], [-8.28, 8.28, 17.9], [-8.28, 12.42, 17.9], [-8.28, 14.49, 19.5], [-8.28, 10.35, 19.5], [-6.21, 10.35, 20.85], [-10.35, 10.35, 20.85], [-6.21, 12.42, 22.2], [-10.35, 12.42, 22.2], [-8.28, 8.28, 23.8], [-8.28, 12.42, 23.8], [-8.33, 14.47, 25.35], [-8.29, 10.38, 25.36], [-6.2, 10.41, 26.68], [-6.28, 14.52, 26.64], [-6.11, 12.51, 27.98], [-10.44, 12.3, 28.13], [-8.13, 11.5, 29.28], [-2.84, 6.46, 48.6], [-1.93, 9.85, 47.68], [-1.63, 7.67, 46.96], [-4.49, 7.3, 46.98], [-4.17, 5.13, 45.98], [-3.29, 8.49, 45.23], [-1.12, 8.17, 44.12], [-4.89, 6.89, 44.11], [-2.7, 6.59, 43.53], [-2.02, 9.75, 42.51], [-4.33, 7.43, 41.75], [-1.91, 7.37, 41.39], [-5.68, 6.08, 40.2], [-3.26, 6.02, 39.84], [-1.44, 7.84, 39.08], [-4.89, 6.85, 38.07], [-2.7, 6.55, 37.48], [-2.34, 9.44, 37.42], [-4.31, 4.97, 36.37], [-3.48, 8.28, 35.66], [-3.14, 6.11, 34.64], [-1.86, 9.88, 34.6], [-1.58, 7.67, 33.97], [-4.69, 7.03, 33.0], [-2.37, 9.3, 32.25], [-2.3, 6.95, 31.85], [-5.08, 6.37, 30.85], [-1.05, 8.22, 30.22], [-5.32, 8.94, 48.6], [-4.41, 12.33, 47.68], [-4.11, 10.15, 46.96], [-6.97, 9.78, 46.98], [-6.65, 7.61, 45.98], [-5.77, 10.97, 45.23], [-3.61, 10.66, 44.12], [-7.37, 9.38, 44.11], [-5.18, 9.08, 43.53], [-4.51, 12.24, 42.51], [-6.82, 9.92, 41.75], [-4.4, 9.85, 41.39], [-8.16, 8.57, 40.2], [-5.74, 8.5, 39.84], [-3.92, 10.32, 39.08], [-7.38, 9.33, 38.07], [-5.19, 9.03, 37.48], [-4.82, 11.92, 37.42], [-6.79, 7.45, 36.37], [-5.97, 10.79, 35.63], [-5.64, 8.61, 34.63], [-4.35, 12.39, 34.57], [-4.05, 10.2, 33.98], [-7.2, 9.53, 32.89], [-4.84, 11.87, 32.16], [-4.75, 9.48, 31.87], [-7.65, 8.99, 30.64], [-3.23, 10.83, 30.44], [-7.8, 11.42, 48.6], [-6.9, 14.82, 47.68], [-6.59, 12.63, 46.96], [-9.45, 12.26, 46.98], [-9.14, 10.1, 45.98], [-8.26, 13.45, 45.23], [-6.09, 13.14, 44.12], [-9.85, 11.86, 44.11], [-7.67, 11.56, 43.53], [-6.99, 14.72, 42.51], [-9.3, 12.4, 41.75], [-6.88, 12.34, 41.39], [-10.65, 11.05, 40.2], [-8.23, 10.98, 39.84], [-6.4, 12.81, 39.08], [-9.86, 11.82, 38.07], [-7.67, 11.52, 37.48], [-7.3, 14.4, 37.42], [-9.27, 9.94, 36.37], [-8.42, 13.26, 35.65], [-8.14, 11.11, 34.59], [-6.84, 14.86, 34.58], [-6.54, 12.69, 33.94], [-9.78, 11.97, 32.84], [-7.48, 14.29, 32.13], [-7.2, 11.95, 31.82], [-10.56, 11.57, 30.6], [-5.85, 13.36, 30.25], [-10.29, 13.91, 48.6], [3.04, 4.88, 47.68], [-9.08, 15.12, 46.96], [0.48, 2.33, 46.98], [-11.62, 12.58, 45.98], [1.68, 3.52, 45.23], [-8.57, 15.63, 44.12], [0.08, 1.92, 44.11], [-10.15, 14.04, 43.53], [2.94, 4.79, 42.51], [0.63, 2.47, 41.75], [-9.37, 14.82, 41.39], [-0.71, 1.12, 40.2], [-10.71, 13.47, 39.84], [-8.89, 15.29, 39.08], [0.08, 1.88, 38.07], [-10.15, 14.0, 37.48], [2.63, 4.47, 37.42], [-11.76, 12.42, 36.37], [1.49, 3.29, 35.65], [-10.59, 13.54, 34.64], [3.11, 4.89, 34.6], [-9.04, 15.1, 33.95], [0.25, 2.06, 33.02], [2.57, 4.33, 32.26], [-9.86, 14.4, 31.84], [-0.14, 1.41, 30.85], [-8.75, 15.7, 30.17], [-0.35, 3.97, 48.6], [0.56, 7.37, 47.68], [0.86, 5.18, 46.96], [-2.0, 4.81, 46.98], [-1.69, 2.64, 45.98], [-0.81, 6.0, 45.23], [1.36, 5.69, 44.12], [-2.4, 4.41, 44.11], [-0.22, 4.11, 43.53], [0.46, 7.27, 42.51], [-1.85, 4.95, 41.75], [0.57, 4.89, 41.39], [-3.19, 3.6, 40.2], [-0.78, 3.53, 39.84], [1.05, 5.36, 39.08], [-2.41, 4.36, 38.07], [-0.22, 4.07, 37.48], [0.15, 6.95, 37.42], [-1.82, 2.48, 36.37], [-0.98, 5.81, 35.67], [-0.68, 3.65, 34.62], [0.61, 7.42, 34.6], [0.92, 5.23, 34.01], [-2.28, 4.55, 32.9], [0.04, 6.89, 32.22], [0.19, 4.53, 31.91], [-2.89, 4.05, 30.66], [1.71, 5.93, 30.54]], "relaxed_positions_A": [[-0.0, 0.01, 7.4], [0.0, 5.82, 7.6], [-0.0, 2.47, 7.6], [-10.35, 14.49, 9.03], [2.07, 6.21, 9.03], [2.09, 4.14, 10.4], [-2.09, 4.14, 10.4], [0.0, 0.0, 12.0], [0.0, 4.14, 12.0], [0.0, 6.21, 13.6], [0.0, 2.07, 13.6], [2.07, 2.07, 14.95], [-2.07, 2.07, 14.95], [2.07, 4.14, 16.3], [-2.07, 4.14, 16.3], [0.0, 0.0, 17.9], [0.0, 4.14, 17.9], [0.0, 6.21, 19.5], [0.0, 2.07, 19.5], [2.07, 2.07, 20.85], [-2.07, 2.07, 20.85], [2.07, 4.14, 22.2], [-2.07, 4.14, 22.2], [0.0, 0.0, 23.8], [0.0, 4.14, 23.8], [0.07, 6.18, 25.42], [0.04, 2.07, 25.42], [-10.32, 14.4, 26.79], [-2.0, 2.08, 26.81], [2.4, 4.03, 28.15], [-2.22, 4.16, 28.12], [0.03, 3.7, 29.32], [-4.14, 4.15, 7.4], [-4.14, 9.96, 7.6], [-4.14, 6.61, 7.6], [-2.07, 6.21, 9.03], [-2.07, 10.35, 9.03], [-2.05, 8.28, 10.4], [-6.23, 8.28, 10.4], [-4.14, 4.14, 12.0], [-4.14, 8.28, 12.0], [-4.14, 10.35, 13.6], [-4.14, 6.21, 13.6], [-2.07, 6.21, 14.95], [-6.21, 6.21, 14.95], [-2.07, 8.28, 16.3], [-6.21, 8.28, 16.3], [-4.14, 4.14, 17.9], [-4.14, 8.28, 17.9], [-4.14, 10.35, 19.5], [-4.14, 6.21, 19.5], [-2.07, 6.21, 20.85], [-6.21, 6.21, 20.85], [-2.07, 8.28, 22.2], [-6.21, 8.28, 22.2], [-4.14, 4.14, 23.8], [-4.14, 8.28, 23.8], [-4.09, 10.34, 25.4], [-4.15, 6.25, 25.43], [-2.03, 6.17, 26.73], [-6.22, 6.33, 26.84], [-1.95, 8.28, 28.01], [-6.55, 8.45, 28.18], [-4.2, 8.44, 29.34], [-8.28, 8.29, 7.4], [-8.28, 14.1, 7.6], [-8.28, 10.75, 7.6], [-6.21, 10.35, 9.03], [-6.21, 14.49, 9.03], [-6.19, 12.42, 10.4], [-10.37, 12.42, 10.4], [-8.28, 8.28, 12.0], [-8.28, 12.42, 12.0], [-8.28, 14.49, 13.6], [-8.28, 10.35, 13.6], [-6.21, 10.35, 14.95], [-10.35, 10.35, 14.95], [-6.21, 12.42, 16.3], [-10.35, 12.42, 16.3], [-8.28, 8.28, 17.9], [-8.28, 12.42, 17.9], [-8.28, 14.49, 19.5], [-8.28, 10.35, 19.5], [-6.21, 10.35, 20.85], [-10.35, 10.35, 20.85], [-6.21, 12.42, 22.2], [-10.35, 12.42, 22.2], [-8.28, 8.28, 23.8], [-8.28, 12.42, 23.8], [-8.32, 14.48, 25.34], [-8.27, 10.37, 25.38], [-6.17, 10.39, 26.71], [-6.27, 14.55, 26.65], [-6.12, 12.52, 27.99], [-10.45, 12.34, 28.15], [-8.15, 11.54, 29.31], [-2.86, 6.45, 48.62], [-1.95, 9.85, 47.7], [-1.65, 7.66, 46.99], [-4.51, 7.29, 47.0], [-4.2, 5.12, 46.0], [-3.32, 8.48, 45.25], [-1.15, 8.17, 44.14], [-4.91, 6.89, 44.13], [-2.72, 6.59, 43.56], [-2.05, 9.75, 42.54], [-4.36, 7.43, 41.78], [-1.94, 7.37, 41.41], [-5.7, 6.08, 40.22], [-3.29, 6.01, 39.86], [-1.46, 7.84, 39.1], [-4.92, 6.84, 38.09], [-2.73, 6.55, 37.5], [-2.36, 9.43, 37.45], [-4.33, 4.96, 36.4], [-3.5, 8.27, 35.66], [-3.16, 6.1, 34.65], [-1.89, 9.86, 34.61], [-1.62, 7.67, 33.94], [-4.72, 7.05, 33.01], [-2.43, 9.32, 32.26], [-2.35, 6.98, 31.82], [-5.16, 6.39, 30.84], [-1.04, 8.26, 30.23], [-5.35, 8.94, 48.62], [-4.44, 12.33, 47.7], [-4.14, 10.15, 46.99], [-6.99, 9.78, 47.0], [-6.68, 7.61, 46.0], [-5.8, 10.97, 45.25], [-3.63, 10.65, 44.14], [-7.4, 9.37, 44.13], [-5.21, 9.07, 43.56], [-4.53, 12.23, 42.54], [-6.84, 9.91, 41.78], [-4.42, 9.85, 41.41], [-8.19, 8.56, 40.22], [-5.77, 8.5, 39.86], [-3.94, 10.32, 39.1], [-7.4, 9.33, 38.09], [-5.21, 9.03, 37.5], [-4.85, 11.91, 37.45], [-6.81, 7.45, 36.4], [-6.0, 10.79, 35.64], [-5.66, 8.62, 34.65], [-4.38, 12.39, 34.58], [-4.08, 10.2, 33.99], [-7.22, 9.55, 32.92], [-4.84, 11.87, 32.18], [-4.8, 9.49, 31.91], [-7.64, 8.98, 30.68], [-3.32, 10.81, 30.4], [-7.83, 11.42, 48.62], [-6.92, 14.81, 47.7], [-6.62, 12.63, 46.99], [-9.48, 12.26, 47.0], [-9.16, 10.09, 46.0], [-8.28, 13.45, 45.25], [-6.12, 13.14, 44.14], [-9.88, 11.86, 44.13], [-7.69, 11.56, 43.56], [-7.02, 14.72, 42.54], [-9.33, 12.4, 41.78], [-6.91, 12.33, 41.41], [-10.67, 11.05, 40.22], [-8.25, 10.98, 39.86], [-6.43, 12.8, 39.1], [-9.88, 11.81, 38.09], [-7.7, 11.51, 37.5], [-7.33, 14.4, 37.45], [-9.3, 9.93, 36.4], [-8.43, 13.26, 35.66], [-8.17, 11.12, 34.6], [-6.87, 14.84, 34.57], [-6.56, 12.67, 33.93], [-9.78, 11.95, 32.83], [-7.49, 14.26, 32.14], [-7.17, 11.91, 31.82], [-10.58, 11.54, 30.61], [-5.84, 13.34, 30.26], [-10.31, 13.9, 48.62], [3.01, 4.88, 47.7], [-9.1, 15.11, 46.99], [0.46, 2.32, 47.0], [-11.65, 12.57, 46.0], [1.65, 3.51, 45.25], [-8.6, 15.62, 44.14], [0.06, 1.92, 44.13], [-10.18, 14.04, 43.56], [2.92, 4.78, 42.54], [0.61, 2.46, 41.78], [-9.39, 14.82, 41.41], [-0.74, 1.11, 40.22], [-10.74, 13.46, 39.86], [-8.91, 15.29, 39.1], [0.05, 1.88, 38.09], [-10.18, 14.0, 37.5], [2.61, 4.46, 37.45], [-11.78, 12.42, 36.4], [1.46, 3.28, 35.65], [-10.59, 13.52, 34.65], [3.08, 4.88, 34.6], [-9.06, 15.09, 33.94], [0.24, 2.07, 33.02], [2.54, 4.3, 32.26], [-9.88, 14.36, 31.86], [-0.14, 1.37, 30.86], [-8.76, 15.66, 30.19], [-0.38, 3.97, 48.62], [0.53, 7.36, 47.7], [0.83, 5.18, 46.99], [-2.03, 4.81, 47.0], [-1.71, 2.64, 46.0], [-0.83, 6.0, 45.25], [1.34, 5.69, 44.14], [-2.43, 4.4, 44.13], [-0.24, 4.1, 43.56], [0.43, 7.26, 42.54], [-1.88, 4.95, 41.78], [0.54, 4.88, 41.41], [-3.22, 3.6, 40.22], [-0.8, 3.53, 39.86], [1.02, 5.35, 39.1], [-2.43, 4.36, 38.09], [-0.24, 4.06, 37.5], [0.12, 6.95, 37.45], [-1.85, 2.48, 36.4], [-1.0, 5.82, 35.66], [-0.71, 3.66, 34.64], [0.57, 7.41, 34.59], [0.89, 5.23, 33.99], [-2.3, 4.56, 32.88], [0.0, 6.89, 32.2], [0.18, 4.52, 31.9], [-2.89, 4.02, 30.66], [1.69, 5.91, 30.53]], "largest_force_eV_per_A": 0.04}, "notes_on_the_results": {"known_limit": "Against measurements of liquid metals on crystals with a gap, this method's works of separation did worse than predicting no change. They are those of ideal, clean faces, and can be many times the measured ones, above all on diamond, SiC and nitrides. ", "warnings": ["AlInAs₂'s bare levels, and so the dipole, are those of its partly filled plane, and may be far from a real surface's. So may the line-up, where the crystals hardly bond.", "Alone, the slab of AlInAs₂ has rearranged, moving an atom of In by 1.2 Å. Its bare levels are that slab's, and the work is measured against it."]}, "run_times": ["structure search with the learned potential PET-MAD and D3 (236 atoms): 602 s on 16 vCPUs (Intel Xeon).", "r²SCAN+rVV10 potentials and edges of a bulk crystal in our DFT code (4 atoms): 4 s on 16 vCPUs (AMD EPYC).", "HSE06 band edges of a bulk crystal in our DFT code (4 atoms): 7 s on 16 vCPUs (AMD EPYC).", "r²SCAN+rVV10 relaxation of a slab in our DFT code, 3 runs (236 atoms): 709 to 1,078 s each on 60 vCPUs (AMD EPYC, Intel Xeon).", "r²SCAN+rVV10 single point of a slab in our DFT code, 3 runs (236 atoms): 361 to 768 s each on 60 vCPUs (Intel Xeon).", "r²SCAN+rVV10 relaxation of a slab in our DFT code, 4 runs (96 to 140 atoms): 296 to 1,231 s each on 16 vCPUs (Intel Xeon).", "r²SCAN+rVV10 single point of a slab in our DFT code, 4 runs (96 to 140 atoms): 147 to 505 s each on 16 vCPUs (AMD EPYC, Intel Xeon)."]}